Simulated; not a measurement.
{"material": "P2₁/m ZrTe₃(001) on R-3m B(11-20)", "family": "metals on semiconductors and insulators", "design": {"substrate": "B", "film": "ZrTe3", "fit": 1}, "method": "One abrupt interface between two stoichiometric slabs in vacuum, at 0 K, with the film strained to the substrate. Indices are on the axes of each space group's standard setting. Each crystal was relaxed beforehand in r²SCAN+rVV10 in VASP. The learned potential PET-MAD ranked its faces and endings, and with D3 chose the arrangement, and but for magnetic metals and some other magnets set the film's thinning and inner displacements and each slab's far face, which DFT holds as they are. r²SCAN+rVV10 in our DFT code (PAW, 480 eV, dipole correction) relaxed up to 6 Å on each side of the interface, and the same atoms of each slab alone, for up to three pairs of endings. The values are those of the pair with the highest work of separation less the cost of its two cuts, which is the potential's less what the bare slabs gain in DFT. Band edges are those of the unstrained bulk crystals in HSE06, plus any spin–orbit shift from r²SCAN in VASP, lined up by the atoms' potentials in each slab's middle, and followed to the interface along any field there.", "check_against_measurements": {"summary": "The barriers were compared with published measurements on 249 pairs, whatever face was measured and with a pair's two barriers related by its measured gap, and were 0.45 eV off for electrons and 0.53 for holes (root mean square), with the largest misses on wide gaps. Their differences between two substrates under one metal beat predicting none, though for electrons only narrowly without the gaps of over 5 eV, but those between two metals on one substrate didn't: they were 0.44 eV off against 0.38, though 70% of those measured at 0.2 eV or more had the right sign. The works were compared with those of 62 pairs, mostly from liquid drops on ceramics or glass and then raised by 28% (the median by which the solid metals' calculated surface energies exceed their liquids' measured surface tensions), and were 0.76 J/m² too high on average, most of all on nitrides, SiC and diamond, and their differences were worse than predicting none (1.04 against 0.54 J/m²). The dipole is unchecked. Where two metals' barriers were calculated to differ by 0.65 eV or more, the measured difference was typically a third of that, so a ranking of metals is the calculation's, and may not hold in real contacts. The 25 electron barriers that were calculated at 0.6 eV or less, with 1.5 eV or more for holes, were 0.5 eV too low on average. About a fifth of the library was added after this comparison: most of its magnets, ordered alloys and semimetals, every crystal of over 24 atoms, and those with Pr, Nd or a noble gas. Eleven electron barriers with those metals, seven of them Cr's, were then 0.77 eV off, or 0.43 without Cr on BN, which was 2.2 eV too low. Three more were stopped unfinished.", "properties": {"electron barrier": {"bar": "missed, with an error in a change of substrate of 0.63 eV, against a bar of 0.40 and 1.31 for predicting no change", "least_change_taken_as_resolved": "0.65 eV"}, "hole barrier": {"bar": "missed, with an error in a change of substrate of 0.80 eV, against a bar of 0.40 and 1.71 for predicting no change", "least_change_taken_as_resolved": "0.8 eV"}}, "failed": {"a barrier's change between two metals on one substrate": "an error of 0.44 eV, against a bar of 0.40 and 0.38 for predicting no change", "work of separation": "an error in a change of 1.04 J/m², against a bar of 0.45 and 0.54 for predicting no change"}}, "known_limit": "Against measurements of liquid metals on crystals with a gap, this method's works of separation did worse than predicting no change. They are those of ideal, clean faces, and can be many times the measured ones, above all on diamond, SiC and nitrides. Our DFT code often warns that a k-mesh, which is shifted off Γ, lacks the crystal's symmetry. For 107 bulk crystals with that warning, the HSE06 gaps were within 0.1 eV of VASP's. Its effect on the slabs is untested.", "warnings": ["Nothing tests how far the two crystals would react in time, or whether this interface could be grown. Other faces, endings or oxygen contents can give very different values."], "caution": "Some of these results are doubtful; see the notes after them.", "substrate": {"formula": "B", "space_group": "R-3m", "lattice_lengths_A": [4.896, 4.896, 12.508], "face": "(11-20)", "cells_in_the_ending": 1, "outer_planes_before_relaxing": "B₂, B₂ at 0.6 Å, B₄ at 1.4 Å, B₄ at 2.4 Å (the cut goes through a plane of B₄, and leaves it partly filled, with B₂)", "hse06_gap_eV": 2.05, "r2scan_rvv10_gap_without_spin_orbit_coupling_eV": 1.59, "spin_orbit_coupling_included": false, "bare_ionisation_energy_eV": 4.12, "bare_electron_affinity_eV": 2.07}, "film": {"formula": "ZrTe3", "space_group": "P2_1/m", "lattice_lengths_A": [5.916, 3.972, 10.22], "face": "(001)", "cells_in_the_ending": 1, "outer_planes_before_relaxing": "Te₂, Zr at 1.7 Å, Te at 2.9 Å", "on_the_relaxed_bare_face": "each element's outermost atom lies at a depth of 0.0 Å for Te and 1.7 Å for Zr", "note": "The lattice lengths are the unstrained crystal's, and the bare levels the strained film's.", "bare_work_function_eV": 5.01}, "fit": "3 cells of ZrTe₃(001) on 2 of B(11-20), with [1-10] along [2-201], in 70.7 Å² and 216 atoms; the film is strained by +1.8% and −1.5% in the plane and +0.0% along its normal", "values": {"electron_barrier_eV": 2.12, "hole_barrier_eV": -0.06, "work_of_separation_J_per_m2": 1.26, "shortest_distance_across_A": 2.25, "interface_dipole_eV": 0.83}, "standard_errors": {"electron_barrier_eV": 0.2, "hole_barrier_eV": 0.2, "interface_dipole_eV": 0.2}, "definitions": {"electron_barrier_eV": "The substrate's conduction edge less the Fermi level.", "hole_barrier_eV": "The Fermi level less the substrate's valence edge.", "work_of_separation_J_per_m2": "The energy to part the interface into two relaxed slabs, with the film still strained.", "shortest_distance_across_A": "The shortest distance between an atom of the substrate and one of the film.", "interface_dipole_eV": "How far joining raises the film's levels against the substrate's, from where a common vacuum level puts them.", "standard_errors": "Rough allowances for tied endings, a field in a slab, charge in r²SCAN's bands or a semimetal's gap on the k-mesh. They aren't statistical, and leave out the method's own error."}, "search": ["the learned potential PET-MAD, with D3's dispersion, relaxed 32 placings, and has a work of separation of 1.50 J/m² for this one", "B ends, before relaxing and in one cell of its face, in B₂, B₂ at 0.6 Å, B₄ at 1.4 Å, B₄ at 2.4 Å (the cut goes through a plane of B₄, and leaves it partly filled, with B₂)", "ZrTe₃ ends, before relaxing and in one cell of its face, in Te₂, Zr at 1.7 Å, Te at 2.9 Å"], "other_endings": [], "bonding": "shortest distance across 2.25 Å (Te–B, the film's atom first); contacts within 1.17 times their covalent radii and 0.7 Å of both atoms' shortest: Te–B 7.1 per nm² at 2.25–2.29 Å", "structure": {"cell_A": [[0.279, 7.019, 0.0], [-10.075, 0.0, 0.0], [0.0, 0.0, 50.4]], "symbols": "B B B B B B B B B B B B B B B B B B B B B B B B B B B B B B B B B B B B B B B B B B B B B B B B B B B B B B B B B B B B B B B B B B B B B B B B B B B B B B B B B B B B B B B B B B B B B B B B B B B B B B B B B B B B B B B B B B B B B B B B B B B B B B B B B B B B B B B B B B B B B B B B B B B B B B B B B B B B B B B B B B B B B B B B Te Te Zr Te Te Zr Te Te Te Te Zr Te Te Zr Te Te Te Te Zr Te Te Zr Te Te Te Te Zr Te Te Zr Te Te Te Te Zr Te Te Zr Te Te Te Te Zr Te Te Zr Te Te", "substrate_atoms": 168, "positions_from_the_learned_potential_A": [[-4.2, 3.04, 7.2], [-0.55, 3.97, 7.19], [-0.55, 2.41, 7.71], [-4.21, 4.59, 7.72], [-3.18, 3.44, 8.51], [-1.57, 3.57, 8.51], [-0.63, 5.17, 8.54], [-4.12, 1.84, 8.55], [-4.07, 4.7, 9.39], [-0.68, 2.31, 9.39], [-1.49, 6.45, 9.39], [-3.27, 0.56, 9.39], [-0.59, 4.02, 9.93], [-4.16, 2.99, 9.94], [-3.07, 5.89, 10.0], [-1.68, 1.13, 10.0], [-0.56, 6.93, 10.89], [-4.2, 0.08, 10.89], [-3.18, 1.53, 10.89], [-1.58, 5.48, 10.89], [-1.67, 1.17, 11.76], [-3.09, 5.85, 11.76], [-4.18, 2.99, 11.89], [-0.58, 4.03, 11.89], [-3.24, 0.52, 12.33], [-1.52, 6.5, 12.33], [-0.7, 2.33, 12.46], [-4.06, 4.69, 12.46], [-3.21, 3.44, 13.33], [-1.55, 3.58, 13.33], [-0.54, 5.06, 13.33], [-4.21, 1.96, 13.33], [-4.06, 4.69, 14.2], [-0.7, 2.33, 14.2], [-1.52, 6.5, 14.34], [-3.24, 0.52, 14.34], [-0.58, 4.03, 14.77], [-4.18, 2.99, 14.77], [-3.08, 5.84, 14.91], [-1.68, 1.18, 14.91], [-0.55, 6.95, 15.78], [-4.21, 0.07, 15.78], [-3.2, 1.55, 15.78], [-1.56, 5.47, 15.78], [-1.68, 1.18, 16.65], [-3.08, 5.84, 16.65], [-4.18, 2.99, 16.78], [-0.58, 4.03, 16.78], [-3.24, 0.52, 17.22], [-1.52, 6.5, 17.22], [-0.7, 2.33, 17.36], [-4.06, 4.69, 17.36], [-3.21, 3.44, 18.23], [-1.55, 3.58, 18.23], [-0.54, 5.06, 18.23], [-4.21, 1.96, 18.23], [-4.06, 4.69, 19.1], [-0.7, 2.33, 19.1], [-1.52, 6.5, 19.23], [-3.24, 0.52, 19.23], [-0.6, 4.02, 19.65], [-4.16, 3.01, 19.66], [-3.1, 5.85, 19.8], [-1.66, 1.17, 19.8], [-0.56, 6.93, 20.67], [-4.2, 0.09, 20.67], [-3.17, 1.54, 20.67], [-1.59, 5.48, 20.66], [-1.68, 1.13, 21.56], [-3.09, 5.89, 21.56], [-4.16, 3.01, 21.61], [-0.6, 4.02, 21.61], [-3.27, 0.58, 22.17], [-1.49, 6.44, 22.17], [-0.68, 2.32, 22.18], [-4.09, 4.71, 22.2], [-3.2, 3.49, 23.06], [-1.56, 3.56, 23.06], [-0.62, 5.15, 23.0], [-4.14, 1.89, 23.01], [-4.18, 4.71, 23.93], [-0.52, 2.43, 23.85], [-0.62, 4.0, 24.48], [-4.13, 3.02, 24.46], [-9.24, 3.04, 7.2], [-5.59, 3.97, 7.19], [-5.59, 2.41, 7.71], [-9.24, 4.59, 7.72], [-8.22, 3.44, 8.51], [-6.61, 3.57, 8.51], [-5.67, 5.17, 8.54], [-9.16, 1.84, 8.55], [-9.11, 4.7, 9.39], [-5.72, 2.31, 9.39], [-6.52, 6.45, 9.39], [-8.31, 0.56, 9.39], [-5.63, 4.02, 9.93], [-9.2, 2.99, 9.94], [-8.11, 5.89, 10.0], [-6.72, 1.13, 10.0], [-5.6, 6.93, 10.89], [-9.23, 0.08, 10.89], [-8.21, 1.53, 10.89], [-6.62, 5.48, 10.89], [-6.7, 1.17, 11.76], [-8.13, 5.85, 11.76], [-9.22, 2.99, 11.89], [-5.62, 4.03, 11.89], [-8.28, 0.52, 12.33], [-6.56, 6.5, 12.33], [-5.74, 2.33, 12.46], [-9.09, 4.69, 12.46], [-8.25, 3.44, 13.33], [-6.59, 3.58, 13.33], [-5.58, 5.06, 13.33], [-9.25, 1.96, 13.33], [-9.09, 4.69, 14.2], [-5.74, 2.33, 14.2], [-6.56, 6.5, 14.34], [-8.28, 0.52, 14.34], [-5.62, 4.03, 14.77], [-9.22, 2.99, 14.77], [-8.12, 5.84, 14.91], [-6.71, 1.18, 14.91], [-5.59, 6.95, 15.78], [-9.25, 0.07, 15.78], [-8.24, 1.55, 15.78], [-6.59, 5.47, 15.78], [-6.71, 1.18, 16.65], [-8.12, 5.84, 16.65], [-9.22, 2.99, 16.78], [-5.62, 4.03, 16.78], [-8.28, 0.52, 17.22], [-6.56, 6.5, 17.22], [-5.74, 2.33, 17.36], [-9.09, 4.69, 17.36], [-8.25, 3.44, 18.23], [-6.59, 3.58, 18.23], [-5.58, 5.06, 18.23], [-9.25, 1.96, 18.23], [-9.09, 4.69, 19.1], [-5.74, 2.33, 19.1], [-6.56, 6.5, 19.23], [-8.28, 0.52, 19.23], [-5.64, 4.01, 19.66], [-9.2, 3.0, 19.66], [-8.13, 5.85, 19.79], [-6.7, 1.17, 19.8], [-5.6, 6.92, 20.67], [-9.24, 0.08, 20.66], [-8.21, 1.53, 20.66], [-6.62, 5.47, 20.66], [-6.72, 1.11, 21.55], [-8.12, 5.88, 21.55], [-9.21, 2.99, 21.59], [-5.63, 4.01, 21.59], [-8.31, 0.56, 22.16], [-6.53, 6.43, 22.16], [-5.71, 2.3, 22.18], [-9.12, 4.69, 22.18], [-8.24, 3.44, 23.03], [-6.6, 3.53, 23.03], [-5.66, 5.11, 22.97], [-9.17, 1.86, 22.98], [-9.25, 4.56, 23.84], [-5.58, 2.41, 23.84], [-5.66, 4.0, 24.4], [-9.13, 2.98, 24.46], [-7.4, 0.13, 43.21], [-5.76, 2.38, 43.15], [-8.22, 2.4, 41.5], [-6.45, 4.75, 40.34], [-6.6, 1.23, 39.3], [-4.82, 3.57, 38.15], [-7.28, 3.6, 36.5], [-9.2, 1.17, 36.42], [-6.59, 1.22, 33.11], [-4.94, 3.46, 33.03], [-7.4, 3.49, 31.38], [-9.18, 1.17, 30.31], [-5.79, 2.31, 29.17], [-7.69, 0.08, 28.13], [-6.33, 4.9, 26.36], [-8.14, 2.5, 26.43], [-0.59, 2.47, 43.21], [-9.02, 4.72, 43.15], [-1.41, 4.74, 41.5], [-9.99, 0.07, 40.34], [-9.86, 3.57, 39.3], [-8.08, 5.91, 38.15], [-0.47, 5.94, 36.5], [-2.39, 3.51, 36.42], [-9.85, 3.56, 33.11], [-8.2, 5.8, 33.03], [-0.6, 5.83, 31.38], [-2.34, 3.49, 30.18], [-9.01, 4.69, 29.23], [-0.62, 2.24, 28.1], [-9.98, 0.0, 26.28], [-1.24, 4.61, 26.54], [-3.85, 4.81, 43.21], [-2.49, 0.04, 43.15], [-4.96, 0.06, 41.5], [-3.18, 2.41, 40.34], [-3.05, 5.91, 39.3], [-1.55, 1.23, 38.15], [-4.01, 1.26, 36.5], [-5.66, 5.85, 36.42], [-3.04, 5.9, 33.11], [-1.67, 1.12, 33.03], [-4.14, 1.15, 31.38], [-5.63, 5.85, 30.15], [-2.49, 0.02, 29.14], [-3.88, 4.79, 28.0], [-3.36, 2.38, 26.47], [-3.89, 6.4, 25.37]], "relaxed_positions_A": [[-4.2, 3.04, 7.2], [-0.55, 3.97, 7.19], [-0.55, 2.41, 7.71], [-4.21, 4.59, 7.72], [-3.18, 3.44, 8.51], [-1.57, 3.57, 8.51], [-0.63, 5.17, 8.54], [-4.12, 1.84, 8.55], [-4.07, 4.7, 9.39], [-0.68, 2.31, 9.39], [-1.49, 6.45, 9.39], [-3.27, 0.56, 9.39], [-0.59, 4.02, 9.93], [-4.16, 2.99, 9.94], [-3.07, 5.89, 10.0], [-1.68, 1.13, 10.0], [-0.56, 6.93, 10.89], [-4.2, 0.08, 10.89], [-3.18, 1.53, 10.89], [-1.58, 5.48, 10.89], [-1.67, 1.17, 11.76], [-3.09, 5.85, 11.76], [-4.18, 2.99, 11.89], [-0.58, 4.03, 11.89], [-3.24, 0.52, 12.33], [-1.52, 6.5, 12.33], [-0.7, 2.33, 12.46], [-4.06, 4.69, 12.46], [-3.21, 3.44, 13.33], [-1.55, 3.58, 13.33], [-0.54, 5.06, 13.33], [-4.21, 1.96, 13.33], [-4.06, 4.69, 14.2], [-0.7, 2.33, 14.2], [-1.52, 6.5, 14.34], [-3.24, 0.52, 14.34], [-0.58, 4.03, 14.77], [-4.18, 2.99, 14.77], [-3.08, 5.84, 14.91], [-1.68, 1.18, 14.91], [-0.55, 6.95, 15.78], [-4.21, 0.07, 15.78], [-3.2, 1.55, 15.78], [-1.56, 5.47, 15.78], [-1.68, 1.18, 16.65], [-3.08, 5.84, 16.65], [-4.18, 2.99, 16.78], [-0.58, 4.03, 16.78], [-3.24, 0.52, 17.22], [-1.52, 6.5, 17.22], [-0.7, 2.33, 17.36], [-4.06, 4.69, 17.36], [-3.21, 3.44, 18.23], [-1.55, 3.58, 18.23], [-0.54, 5.06, 18.23], [-4.21, 1.96, 18.23], [-4.06, 4.69, 19.1], [-0.7, 2.33, 19.1], [-1.52, 6.5, 19.23], [-3.24, 0.52, 19.23], [-0.58, 4.03, 19.67], [-4.17, 2.99, 19.67], [-3.09, 5.85, 19.81], [-1.67, 1.17, 19.81], [-0.56, 6.94, 20.69], [-4.2, 0.08, 20.69], [-3.18, 1.54, 20.67], [-1.58, 5.49, 20.68], [-1.68, 1.15, 21.57], [-3.08, 5.88, 21.58], [-4.17, 3.01, 21.65], [-0.59, 4.03, 21.64], [-3.26, 0.58, 22.18], [-1.49, 6.45, 22.18], [-0.69, 2.32, 22.23], [-4.08, 4.72, 22.26], [-3.22, 3.49, 23.12], [-1.55, 3.57, 23.11], [-0.61, 5.16, 23.05], [-4.14, 1.88, 23.04], [-4.2, 4.72, 23.99], [-0.52, 2.42, 23.89], [-0.61, 4.01, 24.52], [-4.14, 3.01, 24.53], [-9.24, 3.04, 7.2], [-5.59, 3.97, 7.19], [-5.59, 2.41, 7.71], [-9.24, 4.59, 7.72], [-8.22, 3.44, 8.51], [-6.61, 3.57, 8.51], [-5.67, 5.17, 8.54], [-9.16, 1.84, 8.55], [-9.11, 4.7, 9.39], [-5.72, 2.31, 9.39], [-6.52, 6.45, 9.39], [-8.31, 0.56, 9.39], [-5.63, 4.02, 9.93], [-9.2, 2.99, 9.94], [-8.11, 5.89, 10.0], [-6.72, 1.13, 10.0], [-5.6, 6.93, 10.89], [-9.23, 0.08, 10.89], [-8.21, 1.53, 10.89], [-6.62, 5.48, 10.89], [-6.7, 1.17, 11.76], [-8.13, 5.85, 11.76], [-9.22, 2.99, 11.89], [-5.62, 4.03, 11.89], [-8.28, 0.52, 12.33], [-6.56, 6.5, 12.33], [-5.74, 2.33, 12.46], [-9.09, 4.69, 12.46], [-8.25, 3.44, 13.33], [-6.59, 3.58, 13.33], [-5.58, 5.06, 13.33], [-9.25, 1.96, 13.33], [-9.09, 4.69, 14.2], [-5.74, 2.33, 14.2], [-6.56, 6.5, 14.34], [-8.28, 0.52, 14.34], [-5.62, 4.03, 14.77], [-9.22, 2.99, 14.77], [-8.12, 5.84, 14.91], [-6.71, 1.18, 14.91], [-5.59, 6.95, 15.78], [-9.25, 0.07, 15.78], [-8.24, 1.55, 15.78], [-6.59, 5.47, 15.78], [-6.71, 1.18, 16.65], [-8.12, 5.84, 16.65], [-9.22, 2.99, 16.78], [-5.62, 4.03, 16.78], [-8.28, 0.52, 17.22], [-6.56, 6.5, 17.22], [-5.74, 2.33, 17.36], [-9.09, 4.69, 17.36], [-8.25, 3.44, 18.23], [-6.59, 3.58, 18.23], [-5.58, 5.06, 18.23], [-9.25, 1.96, 18.23], [-9.09, 4.69, 19.1], [-5.74, 2.33, 19.1], [-6.56, 6.5, 19.23], [-8.28, 0.52, 19.23], [-5.62, 4.02, 19.67], [-9.21, 2.99, 19.67], [-8.13, 5.85, 19.81], [-6.7, 1.17, 19.81], [-5.59, 6.94, 20.68], [-9.24, 0.08, 20.68], [-8.22, 1.53, 20.67], [-6.61, 5.49, 20.67], [-6.72, 1.13, 21.57], [-8.12, 5.87, 21.57], [-9.22, 2.99, 21.62], [-5.62, 4.03, 21.62], [-8.3, 0.56, 22.17], [-6.54, 6.45, 22.18], [-5.72, 2.31, 22.22], [-9.11, 4.7, 22.23], [-8.25, 3.44, 23.08], [-6.59, 3.56, 23.07], [-5.67, 5.14, 23.01], [-9.18, 1.85, 23.03], [-9.25, 4.58, 23.89], [-5.57, 2.42, 23.86], [-5.68, 4.02, 24.46], [-9.14, 2.98, 24.5], [-7.36, 0.12, 43.27], [-5.72, 2.37, 43.21], [-8.18, 2.4, 41.56], [-6.41, 4.74, 40.4], [-6.56, 1.23, 39.36], [-4.78, 3.56, 38.21], [-7.24, 3.59, 36.56], [-9.16, 1.16, 36.48], [-6.55, 1.21, 33.17], [-4.89, 3.45, 33.09], [-7.36, 3.48, 31.44], [-9.13, 1.15, 30.38], [-5.74, 2.29, 29.22], [-7.65, 0.11, 28.2], [-6.34, 4.84, 26.46], [-8.17, 2.47, 26.5], [-0.55, 2.46, 43.27], [-8.98, 4.71, 43.21], [-1.37, 4.74, 41.56], [-9.95, 0.06, 40.4], [-9.82, 3.57, 39.36], [-8.04, 5.9, 38.21], [-0.43, 5.93, 36.56], [-2.35, 3.5, 36.48], [-9.81, 3.55, 33.17], [-8.16, 5.79, 33.09], [-0.55, 5.82, 31.44], [-2.31, 3.47, 30.26], [-8.96, 4.68, 29.3], [-0.6, 2.24, 28.19], [-9.99, 0.0, 26.37], [-1.23, 4.57, 26.62], [-3.81, 4.8, 43.27], [-2.45, 0.04, 43.21], [-4.92, 0.06, 41.56], [-3.14, 2.4, 40.4], [-3.01, 5.91, 39.36], [-1.51, 1.22, 38.21], [-3.97, 1.25, 36.56], [-5.62, 5.84, 36.48], [-3.0, 5.89, 33.17], [-1.63, 1.11, 33.09], [-4.1, 1.14, 31.44], [-5.59, 5.85, 30.22], [-2.47, 0.0, 29.23], [-3.87, 4.75, 28.11], [-3.31, 2.35, 26.51], [-3.96, 6.39, 25.54]], "largest_force_eV_per_A": 0.061}, "notes_on_the_results": {"warnings": ["Alone, the slab of B has states deep in its gap, as a face that isn't fully reconstructed does. Its bare levels, the dipole and the work may therefore be far from a real surface's, and so may the line-up where the crystals hardly bond.", "The Fermi level has reached r²SCAN's own valence band, whose carriers hold it back, so the barriers are less sure. The edges are read just behind the relaxed atoms.", "A negative barrier's size isn't reliable, since the edges were corrected after the charge had settled, and the k-mesh misses the band's extremum. It means that there is little or no barrier, and that the other is about the gap.", "The joined cell has rearranged, moving an atom of Te in ZrTe₃ by 1.3 Å, and another search could end elsewhere."]}, "run_times": ["structure search with the learned potential PET-MAD and D3 (216 atoms): 660 s on 16 vCPUs (AMD EPYC).", "r²SCAN+rVV10 potentials and edges of a bulk crystal in our DFT code (12 atoms): 4 s on 16 vCPUs (AMD EPYC).", "HSE06 band edges of a bulk crystal in our DFT code (12 atoms): 7 s on 16 vCPUs (Intel Xeon).", "r²SCAN+rVV10 relaxation of a slab in our DFT code, 3 runs (48 to 216 atoms): 48 to 679 s each on 16 vCPUs (AMD EPYC, Intel Xeon).", "r²SCAN+rVV10 single point of a slab in our DFT code, 3 runs (48 to 216 atoms): 84 to 988 s each on 16 vCPUs (AMD EPYC, Intel Xeon)."]}